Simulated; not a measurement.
{"property": "wetting of a surface by a metal: the energies of its first pseudomorphic layers", "metal": "Ti", "substrate": "Au(110)", "series": ["Whole layers on Au(110), by the metal", "Whole layers of Ti, by the substrate"], "slab": "The slab was cut from the bulk crystal, and its lowest 3 atoms are held. Its cell has 11 atoms.", "method": "Plane-wave PAW DFT, with a dipole correction, a 17×12 k-mesh shifted off Γ and 0.15 eV of Gaussian smearing, from which the energies are extrapolated to none. r²SCAN+rVV10 (cutoff 450 eV) chose the structures. PBEsol (420 eV), rev-vdW-DF2 (420 eV) and RPBE (420 eV) relaxed those again wherever they give a value, with no wider search. Each of these has its own lattice constant. In the DFT code each final energy had a search for lower electronic states with collinear spins, which doesn't try every magnetic order. There is no spin–orbit, zero-point or thermal term, and no vibrations were calculated. The free atom is in each method's lowest state, which needn't be the real atom's.", "search": "Each layer has one atom in the face's smallest cell. It was relaxed from each deep hollow of the best stack so far. The stacks of two and three were also built whole on the clean slab, with each layer in either of its two deepest places, and relaxed. Each method then relaxed the best again from a shifted start with no symmetry, while the other places may be saddles. The buried layer began as the first, with its atom and the substrate's top one swapped. The face's smallest cell allows nothing with a longer period, such as a slightly denser or looser layer, a dislocation, a ripple, or an alloy or antiferromagnetic order within a layer, any of which could lie lower. The clean face is unreconstructed too, which favours wetting where the real one reconstructs.", "definitions": "A layer's energy is the best stack's with it less the best without it, for each atom, over the unstrained bulk metal. If the first is negative, a whole layer is lower than large islands on this bare surface, so the metal wets it in equilibrium. If it's positive, this pseudomorphic layer alone doesn't wet.", "known_errors": "This method missed our own mark against measurements. In r²SCAN+rVV10 the first layer's sign gave the observed growth in 29 of 35 pairs, and wrongly said 'wets' in 1 and 'does not wet' in 5, while guessing that metals alone are wetted gets 29. Most of the latter misses are cobalt's. Real growth needn't be in equilibrium, and no nitride or carbide was among those pairs. On twelve of their own faces, metals' layers, which should be zero, were within 0.04 eV of it (about 1% of their cohesive energies). The smallest cell can hold a layer that isn't stable. ", "layers'_energies_over_the_bulk_metal_eV": {"layer 1": {"r²SCAN+rVV10": -0.18, "PBEsol": -0.05, "rev-vdW-DF2": -0.02, "RPBE": 0.14}, "layer 2": {"r²SCAN+rVV10": 0.34, "PBEsol": 0.3, "rev-vdW-DF2": 0.33, "RPBE": 0.39}, "layer 3": {"r²SCAN+rVV10": -0.35, "PBEsol": -0.44, "rev-vdW-DF2": -0.46, "RPBE": -0.43}}, "agreement_on_the_sign": {"layer 1": "the methods disagree", "layer 2": "all 4 methods agree", "layer 3": "all 4 methods agree"}, "first_layer's_change_of_the_surface_energy_J_per_m2": {"r²SCAN+rVV10": -0.24, "PBEsol": -0.07, "rev-vdW-DF2": -0.03, "RPBE": 0.18}, "first_layer's_binding_against_free_atoms_eV": {"r²SCAN+rVV10": 5.05, "PBEsol": 5.87, "rev-vdW-DF2": 5.41, "RPBE": 4.67}, "first_layer_buried_under_the_substrate's_top_layer_over_lying_on_it_eV": {"r²SCAN+rVV10": -0.68, "PBEsol": -0.8, "rev-vdW-DF2": -0.81, "RPBE": -0.83}, "free_atom's_unpaired_electrons": {"r²SCAN+rVV10": 4.0, "PBEsol": 4.0, "rev-vdW-DF2": 3.5, "RPBE": 3.7}, "bulk_metal_cohesive_energy_eV": {"r²SCAN+rVV10": 4.87, "PBEsol": 5.82, "rev-vdW-DF2": 5.38, "RPBE": 4.81}, "in_r²SCAN+rVV10": {"surface_cell_ang": [[2.9, 0.0], [0.0, 4.101]], "bulk_metal": "hcp, with a = 2.928 Å and c = 4.625 Å", "principal_strains_of_the_layers_percent": {"against fcc (110) at the same volume per atom": [0.1, 0.1]}, "clean_slab": {"work_function_eV": 4.99}, "with 1 layer": {"neighbours_beneath_from_the_first_layer_up": ["1 Au at 2.68 Å and 4 Au at 2.73 Å, and straight above Au at a depth of 2.68 Å"], "bader_charges_from_the_first_layer_up_e": [1.12], "Hirshfeld_moments_from_the_first_layer_up_muB": [1.52], "top_layer's_d_band_centre_within_-10_to_8_eV_of_the_Fermi_level_eV": 0.63, "work_function_eV": 3.83, "atoms_ang": ["Au 0.000 0.000 2.000", "Au 1.450 2.050 3.450", "Au 0.000 0.000 4.900", "Au 1.450 2.050 6.350", "Au 0.000 0.000 7.813", "Au 1.450 2.050 9.253", "Au 0.000 0.000 10.720", "Au 1.450 2.050 12.160", "Au 0.000 0.000 13.633", "Au 1.450 2.050 15.088", "Au 0.000 0.000 16.694", "Ti 1.450 2.050 17.769"]}, "with 2 layers": {"neighbours_beneath_from_the_first_layer_up": ["1 Au at 2.78 Å and 4 Au at 2.81 Å, and straight above Au at a depth of 2.78 Å", "1 Au at 2.77 Å and 4 Ti at 2.94 Å, and straight above Au at a depth of 2.77 Å"], "bader_charges_from_the_first_layer_up_e": [0.76, 0.3], "Hirshfeld_moments_from_the_first_layer_up_muB": [0.89, 1.71], "top_layer's_d_band_centre_within_-10_to_8_eV_of_the_Fermi_level_eV": 1.08, "work_function_eV": 3.5, "atoms_ang": ["Au 0.000 0.000 2.000", "Au 1.450 2.050 3.450", "Au 0.000 0.000 4.900", "Au 1.450 2.050 6.349", "Au 0.000 0.000 7.813", "Au 1.450 2.051 9.251", "Au 0.000 0.000 10.721", "Au 1.450 2.051 12.159", "Au 0.000 0.001 13.634", "Au 1.450 2.051 15.094", "Au 0.000 0.001 16.625", "Ti 1.450 2.051 17.878", "Ti 2.900 4.101 19.398"]}, "with 3 layers": {"neighbours_beneath_from_the_first_layer_up": ["1 Au at 2.77 Å and 4 Au at 2.80 Å, and straight above Au at a depth of 2.77 Å", "1 Au at 2.80 Å and 4 Ti at 2.96 Å, and straight above Au at a depth of 2.80 Å", "1 Ti at 2.75 Å and 4 Ti at 2.77 Å, and straight above Ti at a depth of 2.75 Å"], "bader_charges_from_the_first_layer_up_e": [0.94, 0.53, -0.37], "Hirshfeld_moments_from_the_first_layer_up_muB": [0.41, -0.04, -0.16], "top_layer's_d_band_centre_within_-10_to_8_eV_of_the_Fermi_level_eV": 1.09, "work_function_eV": 3.42, "atoms_ang": ["Au 0.000 0.000 2.000", "Au 1.450 2.050 3.450", "Au 0.000 0.000 4.900", "Au 1.449 2.051 6.349", "Au -0.002 0.000 7.812", "Au 1.446 2.051 9.252", "Au -0.005 0.001 10.720", "Au 1.443 2.052 12.158", "Au -0.008 0.002 13.632", "Au 1.442 2.052 15.092", "Au -0.008 0.002 16.637", "Ti 1.442 2.052 17.865", "Ti 2.892 4.103 19.435", "Ti 4.341 6.153 20.614"]}, "with the buried layer": {"top_atoms_ang": ["Au 0.000 0.000 13.638", "Au 1.450 2.050 15.058", "Ti 0.000 0.000 16.496", "Au 1.450 2.050 17.885"]}}, "run_times": ["r²SCAN+rVV10 relaxation of a bulk metal in the DFT code, 2 runs (1 to 2 atoms): 8 to 12 s each on 8 vCPUs (AMD EPYC).", "r²SCAN+rVV10 relaxation of a clean slab (11 atoms): 105 s on 16 vCPUs (AMD EPYC).", "r²SCAN+rVV10 relaxation of whole layers, with the search for lower states, in the DFT code, 16 runs (12 to 14 atoms): 364 to 4,131 s each on 8 vCPUs (AMD EPYC, Intel Xeon).", "r²SCAN+rVV10 relaxation of whole layers from a shifted start, with no symmetry, in the DFT code, 4 runs (12 to 14 atoms): 233 to 534 s each on 8 vCPUs (AMD EPYC).", "PBEsol relaxation of a bulk metal in the DFT code, 2 runs (1 to 2 atoms): 7 to 9 s each on 8 vCPUs (AMD EPYC).", "PBEsol relaxation of a clean slab (11 atoms): 14 s on 16 vCPUs (AMD EPYC).", "PBEsol relaxation of whole layers, with the search for lower states, in the DFT code, 4 runs (12 to 14 atoms): 131 to 410 s each on 8 vCPUs (AMD EPYC, Intel Xeon).", "PBEsol relaxation of whole layers from a shifted start, with no symmetry, in the DFT code, 4 runs (12 to 14 atoms): 107 to 169 s each on 8 vCPUs (AMD EPYC).", "rev-vdW-DF2 relaxation of a bulk metal in the DFT code, 2 runs (1 to 2 atoms): 7 to 9 s each on 8 vCPUs (AMD EPYC).", "rev-vdW-DF2 relaxation of a clean slab (11 atoms): 14 s on 16 vCPUs (AMD EPYC).", "rev-vdW-DF2 relaxation of whole layers, with the search for lower states, in the DFT code, 4 runs (12 to 14 atoms): 155 to 373 s each on 8 vCPUs (AMD EPYC).", "rev-vdW-DF2 relaxation of whole layers from a shifted start, with no symmetry, in the DFT code, 4 runs (12 to 14 atoms): 114 to 190 s each on 8 vCPUs (AMD EPYC, Intel Xeon).", "RPBE relaxation of a bulk metal in the DFT code, 2 runs (1 to 2 atoms): 7 to 9 s each on 8 vCPUs (AMD EPYC).", "RPBE relaxation of a clean slab (11 atoms): 13 s on 16 vCPUs (AMD EPYC).", "RPBE relaxation of whole layers, with the search for lower states, in the DFT code, 4 runs (12 to 14 atoms): 156 to 328 s each on 8 vCPUs (AMD EPYC).", "RPBE relaxation of whole layers from a shifted start, with no symmetry, in the DFT code, 4 runs (12 to 14 atoms): 96 to 308 s each on 8 vCPUs (AMD EPYC).", "r²SCAN+rVV10 single point of a clean slab, with the search for lower states, in the DFT code (11 atoms): 83 s on 16 vCPUs (AMD EPYC).", "r²SCAN+rVV10 states of a free atom in the DFT code (1 atoms): 146 s on 8 vCPUs (AMD EPYC).", "PBEsol single point of a clean slab, with the search for lower states, in the DFT code (11 atoms): 58 s on 16 vCPUs (AMD EPYC).", "PBEsol states of a free atom in the DFT code (1 atoms): 24 s on 8 vCPUs (AMD EPYC).", "rev-vdW-DF2 single point of a clean slab, with the search for lower states, in the DFT code (11 atoms): 54 s on 16 vCPUs (AMD EPYC).", "rev-vdW-DF2 states of a free atom in the DFT code (1 atoms): 72 s on 8 vCPUs (AMD EPYC).", "RPBE single point of a clean slab, with the search for lower states, in the DFT code (11 atoms): 54 s on 16 vCPUs (AMD EPYC).", "RPBE states of a free atom in the DFT code (1 atoms): 65 s on 8 vCPUs (AMD EPYC)."]}